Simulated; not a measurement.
{"subject": "a clean grain boundary", "material": "CoSi (B20)", "boundary": "Σ3 (111) twin boundary", "method": "Plane-wave PAW DFT in our DFT code, at 0 K, without vibrations or spin–orbit coupling, with r²SCAN from a ferromagnetic start, as it made the boundary magnetic. The cell is a periodic bicrystal of 76 atoms, with two equivalent boundaries about 12 Å apart. r²SCAN relaxed its atoms (to 0.01 eV/Å, from a shaken start in place of the program's test for saddles) and its third vector, with the other two held at r²SCAN's bulk lattice. The boundary's energy is the bicrystal's excess over the perfect crystal, on the same k-points in the plane. The work of separation is the energy to part one boundary into two faces in the same repeat, so it has no plastic work and no larger reconstruction. The faces are as the cut leaves them, and may keep part of the boundary. r²SCAN relaxed the faces on a coarser mesh, and their energy is on the bicrystal's. The values in PBEsol and RPBE are single points on r²SCAN's structures, scaled evenly to each method's own bulk volume. The bicrystal's mesh has 96 k-points, a Gaussian smearing of 0.15 eV is extrapolated to none, and the smooth cutoff's middle is 510 eV in r²SCAN, 450 eV in PBEsol and 450 eV in RPBE. The search for lower electronic states was on for these energies.", "search": "Potentials only proposed the structures. 1,443 trials, many with annealing, varied the grains' slide and the boundary's number of atoms, in repeats of up to 2 coincidence cells, at the crystal's own composition. Most ran on the learned potential NEP89, and the learned potential PET-MAD ranked the best. The first two searches, which were independent, ended on the same energy. r²SCAN relaxed 5 candidates, and this is the lowest that ended soundly, or the simplest within 0.003 J/m² plus 0.7% of it. The cut is the weakest that the potential found among 64 flat and wavy ones.", "lab_check": "Our energies of conducting compounds' boundaries have no lab check, as we found no usable measurement.", "our_tests": "These are of samples from all our crystals. Of 62 boundaries searched again, about three times as long and from other seeds, 4 fell by 3 to 5% in energy and no other by over 1%. In 30, grains 1.7 times as thick changed the energy by 1.3% on average (at most 6.5%), and the excess volume by 0.03 Å (10% of its mean). Relaxing 13 again, with no symmetry and the program's own tolerances and test for saddles, left 12 within 0.5%, while one grain of the other transformed. On six, VASP's r²SCAN was within 3% of our DFT code's in the work of separation, and in the energy within 4%, or 0.003 J/m² for a twin of 0.02.", "doubts": ["Its work of separation is an upper bound, as a larger repeat or a further search may find a weaker cut.", "Some of these results are doubtful; see the notes after them."], "geometry": {"relation": "The upper grain is the lower one turned by 180° about the boundary's normal.", "disorientation_deg": 60.0, "lower_grain's_directions": {"x": "[1-10]", "y": "[11-2]"}, "r²SCAN_lattice_constants_A": [4.382, 4.382, 4.382], "in_series": ["twins by 180° on planes through [1-10], at 109.5° (twice the plane's angle to (001))", "twins by 180° on planes through [11-2], at 180.0° (twice the plane's angle to (1-10))", "the misorientation of the (111) twin, on other planes through [1-10], at 0.0° (the plane's inclination to (111))"]}, "boundary_energy_J_m2": {"r²SCAN": 1.144, "PBEsol": 1.397, "RPBE": 1.139}, "work_of_separation_J_m2": {"r²SCAN": 3.26, "PBEsol": 3.65, "RPBE": 2.71}, "agreement": "The methods agree on the sign of the boundary's energy, and span 23% of r²SCAN's value. The methods agree on the sign of the work of separation, and span 29% of r²SCAN's value.", "r²SCAN_form": {"about": "A bond joins unlike atoms within 2.99 Å, so any between like atoms go uncounted. An atom is disturbed if its nearest shells, of twelve or more atoms, lie, as a root mean square, over a tenth of the shortest bond from their places in either grain. A hole's radius is the distance from its middle to the nearest nucleus. Counts are for one boundary.", "excess_volume_A3_per_A2": 0.45, "repeat_in_coincidence_cells": 1, "repeat's_area_A2": 33.3, "the_boundary's_plane_is": "no mirror or glide plane", "disturbed_atoms_per_nm2": 54.1, "net_bonds_missing_per_nm2": 15.0, "bonds_cut_in_separation_per_nm2": 30.1, "shortest_distances_A": {"bicrystal": {"Co–Co": 2.59, "Co–Si": 2.22, "Si–Si": 2.55}, "bulk": {"Co–Co": 2.7, "Co–Si": 2.29, "Si–Si": 2.71}}, "roomiest_hole's_radius_A": {"bicrystal": 2.01, "bulk": 1.79}}, "r²SCAN_sites": {"about": "The 12 most disturbed of the boundary's unlike sites, and then the bulk's.", "columns": ["element", "height_over_the_boundary_A", "in_each_repeat", "bonds", "shortest_bond_A", "mean_bond_A", "voronoi_volume_A3", "bader_charge_e", "moment_muB"], "rows": [["Co", 0.36, 1, 6, 2.22, 2.29, 10.7, -0.69, -0.28], ["Co", 0.43, 1, 6, 2.23, 2.35, 11.4, -0.53, -0.3], ["Co", 0.39, 1, 6, 2.24, 2.31, 10.8, -0.66, -0.2], ["Si", -0.17, 1, 7, 2.24, 2.41, 12.4, 0.51, 0.03], ["Si", 1.1, 1, 6, 2.22, 2.31, 11.3, 0.55, 0.04], ["Si", -1.1, 1, 7, 2.3, 2.53, 12.6, 0.45, 0.0], ["Si", 1.07, 1, 6, 2.26, 2.33, 12.1, 0.44, 0.05], ["Si", -1.33, 1, 5, 2.26, 2.32, 12.1, 0.5, 0.0], ["Co", -2.03, 1, 7, 2.3, 2.37, 10.8, -0.56, -0.1], ["Si", -1.32, 1, 7, 2.25, 2.33, 10.9, 0.57, 0.01], ["Co", 1.74, 1, 7, 2.3, 2.51, 11.9, -0.19, -0.82], ["Co", -2.05, 1, 7, 2.29, 2.36, 10.7, -0.53, 0.0], ["Co", "bulk", null, 7, 2.29, 2.35, 10.5, -0.53, 0.0], ["Si", "bulk", null, 7, 2.29, 2.35, 10.6, 0.53, 0.0]]}, "r²SCAN_other_forms": [{"repeat_in_coincidence_cells": 2, "boundary_energy_J_m2": 1.185, "excess_volume_A3_per_A2": 0.48}, {"repeat_in_coincidence_cells": 2, "boundary_energy_J_m2": 1.188, "excess_volume_A3_per_A2": 0.48}], "r²SCAN_structure": {"about": "The relaxed bicrystal, in Cartesian Å. One boundary lies at z = 12.47, and the other at about 0.", "cell": [[6.198, 0.0, 0.0], [3.099, 5.367, 0.0], [0.0, 0.0, 24.945]], "atoms": ["Co 2.00 2.88 0.36", "Co 4.21 4.32 0.39", "Co 4.41 1.61 0.43", "Si 6.06 3.20 1.07", "Si 8.22 4.98 1.10", "Co 6.74 1.11 1.74", "Si 3.56 2.87 2.06", "Co 7.57 3.41 2.84", "Co 5.16 4.53 2.88", "Co 4.32 0.72 2.92", "Si 2.09 1.32 3.55", "Si 3.07 5.00 3.60", "Si 5.76 2.32 3.63", "Co 3.64 2.88 4.33", "Si 6.72 4.67 4.57", "Co 7.39 2.48 5.37", "Co 4.51 5.16 5.38", "Co 5.16 0.95 5.39", "Si 3.04 1.41 6.16", "Si 2.65 4.10 6.16", "Si 5.19 3.09 6.17", "Co 6.73 4.66 6.85", "Si 6.73 1.08 7.10", "Co 4.53 1.59 7.92", "Co 2.08 2.72 7.92", "Co 4.28 4.29 7.92", "Si 2.66 0.52 8.67", "Si 6.14 3.22 8.68", "Si 8.28 4.88 8.69", "Co 6.71 1.10 9.38", "Si 3.62 2.89 9.70", "Co 4.28 0.73 10.43", "Co 7.65 3.42 10.43", "Co 5.15 4.54 10.45", "Si 2.15 1.38 11.14", "Si 5.67 2.39 11.16", "Si 3.07 4.85 11.37", "Si 6.86 4.70 12.31", "Co 7.30 2.48 12.84", "Co 5.09 1.05 12.87", "Co 4.89 3.75 12.90", "Si 3.24 2.16 13.54", "Si 1.07 0.39 13.58", "Co 2.56 4.25 14.21", "Si 5.73 2.50 14.53", "Co 1.73 1.96 15.31", "Co 4.13 0.83 15.35", "Co 4.97 4.65 15.39", "Si 7.21 4.05 16.02", "Si 6.23 0.36 16.07", "Si 3.54 3.04 16.10", "Co 5.65 2.49 16.81", "Si 2.58 0.70 17.04", "Co 1.91 2.88 17.84", "Co 4.79 0.21 17.85", "Co 4.13 4.41 17.86", "Si 6.26 3.96 18.63", "Si 6.65 1.27 18.64", "Si 4.11 2.27 18.64", "Co 2.57 0.71 19.32", "Si 2.57 4.28 19.57", "Co 4.77 3.77 20.39", "Co 7.22 2.65 20.39", "Co 5.02 1.08 20.40", "Si 6.64 4.85 21.14", "Si 3.15 2.15 21.15", "Si 1.01 0.48 21.16", "Co 2.58 4.27 21.85", "Si 5.67 2.48 22.17", "Co 5.02 4.64 22.90", "Co 1.65 1.95 22.91", "Co 4.15 0.83 22.92", "Si 7.14 3.98 23.62", "Si 3.63 2.98 23.63", "Si 6.22 0.52 23.84", "Si 2.43 0.67 24.78"]}, "notes_on_the_results": {"doubts": ["r²SCAN gives this crystal's boundaries and faces moments that are weaker or absent in our other methods, and which may be its error. ", "In r²SCAN, PBEsol and RPBE the bicrystal is spin-polarised.", "In r²SCAN, PBEsol and RPBE the cleaved cell is spin-polarised."]}, "run_times": ["search for the boundary's low forms, on the learned potential NEP89 (in LAMMPS) and the learned potential PET-MAD, 2 runs: 1,200 to 1,256 s each on 16 vCPUs (AMD EPYC).", "r²SCAN relaxation of the bulk, in our DFT code (8 atoms): 51 s on 16 vCPUs (AMD EPYC).", "r²SCAN relaxation of one form of the boundary, with single points of it and of the perfect crystal, in our DFT code, 3 runs (76 to 80 atoms): 216 to 253 s each on 16 vCPUs (AMD EPYC).", "r²SCAN relaxation of one form of the boundary, with single points of it and of the perfect crystal, in our DFT code, 7 runs (76 to 152 atoms): 237 to 1,046 s each on 32 vCPUs (AMD EPYC).", "choice of the supercell (228 atoms): 1 s on 16 vCPUs (AMD EPYC).", "r²SCAN relaxation of the boundary's supercell, in our DFT code, 2 runs (228 atoms): 56 to 113 s each on 32 vCPUs (AMD EPYC).", "search for the weakest cut, on the learned potential PET-MAD, 2 runs (76 atoms): 56 to 59 s each on 16 vCPUs (AMD EPYC).", "r²SCAN relaxation and single point of the cleaved cell, in our DFT code (76 atoms): 5,157 s on 16 vCPUs (AMD EPYC).", "r²SCAN single points of the bicrystal and the perfect crystal, in our DFT code (76 atoms): 1,691 s on 16 vCPUs (AMD EPYC).", "r²SCAN single points of the bicrystal and the perfect crystal, in our DFT code, 3 runs (76 to 152 atoms): 1,020 to 3,206 s each on 32 vCPUs (AMD EPYC).", "r²SCAN relaxation and single point of the cleaved cell, in our DFT code (76 atoms): 1,333 s on 32 vCPUs (AMD EPYC).", "PBEsol relaxation of the bulk, in our DFT code (8 atoms): 31 s on 16 vCPUs (AMD EPYC).", "PBEsol single points of the bicrystal and the perfect crystal, in our DFT code (76 atoms): 780 s on 16 vCPUs (AMD EPYC).", "PBEsol single point of the cleaved cell, in our DFT code (76 atoms): 1,122 s on 16 vCPUs (AMD EPYC).", "RPBE relaxation of the bulk, in our DFT code (8 atoms): 30 s on 16 vCPUs (AMD EPYC).", "RPBE single points of the bicrystal and the perfect crystal, in our DFT code (76 atoms): 702 s on 16 vCPUs (AMD EPYC).", "RPBE single point of the cleaved cell, in our DFT code (76 atoms): 884 s on 16 vCPUs (AMD EPYC)."]}